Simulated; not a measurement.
{"formula": "Cd2SiAs4", "space_group": "Pnma", "property": "Bader charges", "method": {"name": "r²SCAN, with Bader's analysis of the density", "program": "our DFT code", "known_error": "In our tests on over 100 crystals, our DFT code's and VASP's mean charges of an element differed by 0.01 e in the median, and by about 0.3 e at most, in perchlorates, where our DFT code's match a calculation with all the electrons."}, "notes": ["Sites are numbered by element in the order of the structure's list, and are given only where an element's atoms differ by 0.05 e or more.", "A Bader charge is not an oxidation state: in a salt it's usually smaller, and in an alloy it also counts how the atoms share the space.", "Our own script averages the atoms' charges, and gives any maximum of the density on a bond between two like atoms of a non-metal or metalloid to those atoms."], "structure": {"cell": {"a": 7.279, "b": 7.362, "c": 12.652}, "sites": [["Cd", "8d", 0.0986, 0.0158, 0.13], ["Si", "4c", 0.4187, 0.25, 0.9195], ["As", "4c", 0.1049, 0.25, 0.9625], ["As", "4c", 0.1099, 0.25, 0.4264], ["As", "8d", 0.0389, -0.005, 0.673]], "relaxed_in": "r²SCAN", "starting_structure": "a guess, made by putting other elements into another crystal's structure, and relaxing or resizing it with learned potentials"}, "values": {"mean_charges_e": {"Cd": 0.59, "Si": 1.18, "As": -0.59}, "charges_of_unlike_sites_e": {"As1": -0.89, "As2": -0.26, "As3": -0.6}, "mean_basin_volumes_Å3": {"Cd": 22.3, "Si": 14.2, "As": 27.7}}, "ground_state": {"method": "r²SCAN", "program": "our DFT code", "energy_above_hull_meV_per_atom": 6, "magnetic_order": "none"}, "notes_on_the_results": {"notes": ["The remaining notes are on the crystal's structure and ground state.", "At its size, the gap in r²SCAN is typically 20 to 40% too narrow, by our tests, and can be under half the real one."]}, "run_times": {"this_property": ["Our DFT code, r²SCAN single point with Bader charges (28 atoms, 75 k-points): 28 s on 16 vCPUs (AMD EPYC)."]}}